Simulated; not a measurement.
{"material": "amorphous Si₁₄Ge₅Te₅₉.₁Se₂₁.₉", "family": "chalcogenide glasses", "design": {"Ge": 5, "As": 0, "Sb": 0, "Si": 14, "Ga": 0, "chalcogens": {"Te": 73, "Se": 27}}, "nominal_atomic_percent": {"Si": 14, "Ge": 5, "Te": 59.13, "Se": 21.87}, "method": "One small cell of this glass, which a learned potential quenched from the melt. r²SCAN-D3 in the DFT code relaxed the atoms without spin, in a cell whose volume the potential had set, and HSE06 was run on the result. A gap lies between a cell's highest filled and lowest empty levels at Γ. The gap without tail states leaves about four orbitals per hundred atoms out of each band. The formation energy is from the elements' crystals, with no correction. The quench is many orders of magnitude faster than any real melt's, and the glass has no hydrogen or pores, so a deposited film may be denser or lighter. This composition may crystallise or unmix when it is really melted. In tests r²SCAN-D3 lowered the potential's resting cells by 20 to 75 meV/atom, so the potential's structures are approximate.", "check_against_measurements": "None of these values has been checked against measurements.", "atoms_in_the_cell": {"Ge": 4, "Se": 18, "Si": 11, "Te": 47}, "shows_crystalline_order": false, "formation_energy_ev_per_atom": -0.048, "r2scan_gap_ev": 0.699, "r2scan_gap_without_tail_states_ev": 1.15, "hse06_gap_ev": 1.033, "hse06_gap_without_tail_states_ev": 1.572, "relaxation": {"converged": true, "steps": 18, "energy_change_ev": -2.597, "largest_force_left_ev_per_angstrom": 0.048}, "structure_from_the_learned_potential": {"cubic_cell_side_angstrom": 14.199, "positions_angstrom": {"Ge": [[4.836, 2.722, 7.25], [10.179, 10.578, 4.793], [10.754, 3.554, 10.357], [4.968, 1.796, 0.795]], "Se": [[5.487, 10.479, 0.749], [12.626, 4.157, 8.986], [5.382, 1.352, 9.179], [5.918, 11.859, 11.181], [10.781, 8.882, 3.204], [2.194, 9.854, 1.865], [12.908, 5.685, 13.238], [4.574, 11.379, 4.361], [0.181, 10.549, 4.841], [7.877, 10.2, 5.39], [11.301, 5.772, 5.224], [12.731, 3.521, 2.331], [0.355, 3.771, 5.32], [5.967, 2.907, 2.658], [14.04, 7.222, 2.935], [4.864, 7.804, 3.438], [4.567, 13.951, 1.936], [8.249, 12.653, 8.343]], "Si": [[1.256, 8.871, 3.706], [12.311, 7.652, 4.366], [13.171, 9.013, 6.048], [7.228, 10.985, 9.513], [6.814, 11.759, 4.096], [3.885, 11.154, 10.37], [4.359, 9.885, 2.631], [5.27, 0.998, 3.726], [0.628, 3.048, 3.156], [3.352, 0.426, 9.666], [12.412, 3.876, 4.56]], "Te": [[9.577, 8.03, 14.061], [3.023, 0.013, 12.17], [10.706, 5.736, 0.922], [7.18, 14.117, 4.988], [8.565, 5.514, 2.865], [13.12, 8.195, 13.181], [1.583, 2.178, 9.18], [1.068, 0.551, 3.015], [7.18, 7.341, 1.328], [10.78, 2.214, 5.509], [11.133, 11.092, 11.026], [8.93, 9.476, 10.656], [12.395, 6.731, 9.092], [3.668, 5.001, 7.881], [5.964, 9.465, 7.91], [10.77, 11.741, 13.699], [2.38, 4.505, 2.065], [3.13, 12.477, 8.351], [6.536, 1.391, 12.972], [12.199, 0.044, 8.895], [11.22, 2.129, 12.507], [7.49, 5.963, 9.893], [6.84, 6.044, 5.858], [8.947, 14.11, 10.375], [7.691, 11.472, 1.747], [0.249, 0.54, 7.367], [8.045, 3.662, 13.385], [2.756, 2.851, 14.116], [0.415, 7.498, 7.472], [13.781, 0.155, 0.667], [4.004, 8.72, 9.77], [1.461, 8.144, 11.928], [3.426, 1.357, 5.437], [8.898, 6.566, 7.602], [2.162, 11.537, 12.153], [13.156, 0.454, 11.473], [7.121, 3.294, 6.067], [11.355, 10.339, 7.144], [13.381, 11.63, 0.393], [4.084, 4.943, 10.628], [9.912, 5.877, 11.278], [1.458, 5.376, 11.532], [12.085, 14.015, 5.089], [2.924, 7.792, 5.266], [6.02, 5.55, 13.449], [10.388, 12.709, 3.287], [8.834, 2.355, 9.072]]}}, "structure_relaxed_by_dft": {"cubic_cell_side_angstrom": 14.199, "positions_angstrom": {"Ge": [[4.709, 2.799, 7.116], [10.193, 10.739, 4.737], [10.716, 3.523, 10.267], [4.722, 1.616, 0.764]], "Se": [[5.449, 10.515, 0.697], [12.569, 4.281, 8.915], [5.17, 1.542, 9.15], [5.947, 11.855, 11.291], [10.816, 9.067, 3.16], [2.24, 9.711, 1.908], [12.932, 5.682, 13.383], [4.566, 11.295, 4.326], [0.497, 10.39, 5.035], [7.928, 10.409, 5.486], [11.118, 5.926, 4.99], [12.382, 3.268, 2.436], [0.21, 3.835, 5.266], [5.775, 2.851, 2.493], [14.06, 7.208, 3.025], [5.018, 7.696, 3.214], [4.364, 13.828, 2.028], [8.363, 12.721, 8.527]], "Si": [[1.413, 8.715, 3.784], [12.299, 7.802, 4.337], [13.162, 9.053, 6.109], [7.409, 11.02, 9.733], [6.772, 11.849, 4.119], [3.985, 11.111, 10.323], [4.433, 9.815, 2.57], [5.106, 1.011, 3.698], [0.368, 2.976, 3.141], [3.229, 0.324, 9.349], [12.225, 3.954, 4.626]], "Te": [[10.087, 8.259, 13.938], [2.963, 14.175, 11.866], [11.168, 6.16, 1.133], [7.005, 14.184, 5.044], [8.419, 5.789, 2.489], [13.474, 8.187, 13.226], [1.361, 1.815, 8.471], [0.904, 0.508, 3.167], [7.348, 7.23, 0.559], [10.705, 2.48, 6.022], [11.135, 11.557, 11.353], [9.176, 9.612, 10.915], [12.234, 6.828, 9.405], [3.608, 4.98, 8.01], [6.181, 9.519, 8.069], [10.904, 12.078, 14.139], [2.081, 4.43, 2.009], [3.383, 12.318, 8.167], [6.274, 1.234, 12.905], [11.87, 14.139, 8.861], [11.386, 1.997, 12.332], [7.696, 6.27, 10.129], [7.033, 6.162, 6.032], [9.216, 14.191, 10.531], [7.69, 11.534, 1.776], [14.193, 13.981, 7.255], [7.937, 3.274, 13.603], [2.493, 2.786, 14.077], [0.212, 7.728, 7.828], [0.483, 14.075, 0.479], [4.19, 8.674, 9.838], [2.079, 7.982, 12.528], [3.234, 1.467, 5.376], [9.166, 6.526, 7.704], [2.144, 11.431, 11.989], [13.257, 0.272, 11.269], [6.938, 3.432, 5.891], [11.418, 10.587, 7.035], [13.477, 11.589, 0.682], [3.347, 4.111, 10.671], [10.026, 5.728, 11.52], [1.213, 5.82, 10.965], [11.822, 0.165, 5.212], [3.284, 7.609, 5.11], [6.184, 5.316, 12.957], [10.273, 12.817, 3.174], [8.599, 2.412, 9.218]]}}, "run_times": ["a learned potential's quench at 0.5 K/ps in LAMMPS, 4 melts to a run, 4 runs (399 to 401 atoms): 4,112 to 4,674 s each on 4 vCPUs (AMD EPYC).", "a learned potential's quench of 6 small cells in LAMMPS (79 atoms): 155 s on 4 vCPUs (AMD EPYC).", "r²SCAN-D3 relaxation, 6 runs (78 to 81 atoms): 165 to 406 s each on 16 vCPUs (AMD EPYC, Intel Xeon).", "r²SCAN-D3 single point, 6 runs (78 to 81 atoms): 8 to 37 s each on 16 vCPUs (AMD EPYC, Intel Xeon).", "HSE06 single point, 6 runs (78 to 81 atoms): 26 to 61 s each on 16 vCPUs (AMD EPYC, Intel Xeon)."]}